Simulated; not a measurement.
{"formula": "Sr8RhSi2O14", "space_group": "C2", "property": "orbital make-up of the electronic states", "method": {"name": "r²SCAN, with Löwdin's projections of the states", "program": "our DFT code", "known_error": "In our tests on 61 crystals, our DFT code and VASP agreed within 0.05 eV on a centre and 1 point on a share nine times in ten, but another choice of orbitals often changes a share by 10 to 60% of itself, and typically moves a centre by 0.1 eV, or by 0.3 for an early metal's d and 0.7 for a metal's p."}, "notes": ["Our DFT code projects the states on free atoms' orbitals, made orthogonal by Löwdin's method, and our own script averages over energy, so counts and shares are approximate.", "A shell's centre is the mean energy of the middle 80% of its filled states, over all its element's atoms, and its marks are the means around their 10% and 90% points. Its count includes its share of the bonds, so a formally empty shell has one too.", "What a shell has below the lowest energy that is counted, as in the 2s bands of N, O and F, is left out, so its count can be short.", "Energies are from the valence-band top, and states are counted down to −12 eV. A shell may have gaps between its marks, so its centre is a mean and needn't be a level. Weight in a distant band can pull a mark far out, and the centre too.", "The shares of the highest filled and the lowest empty state are means over any states that are degenerate with them. Those within 0.3 eV can differ, since a flatter band nearby can outweigh that state.", "The rest of the states lies in shells that aren't named, such as most elements' outer s, or in no orbital, as between the atoms. Most metals' empty p shells aren't projected on, so their neighbours' counts and shares take in part of that weight.", "The empty d shell of Sr is projected on for the shares, and not for the counts.", "The d shell of Sr is wide enough to take in part of the neighbours' states, so its weight in the filled states can be too high.", "The remaining notes are on the crystal's structure and ground state.", "r²SCAN can choose the wrong magnetic order, or give one to a crystal that really has none."], "caution": "The crystal's structure or ground state is in some doubt; see the notes after the results.", "structure": {"cell": {"a": 18.877, "b": 5.698, "c": 7.205, "beta": 110.23}, "sites": [["Sr", "4c", 0.0236, 0, 0.7987], ["Sr", "4c", 0.0908, 0.4817, 0.4563], ["Sr", "4c", 0.1654, 0.4992, 0.9897], ["Sr", "4c", 0.1849, 0.9949, 0.2896], ["Rh", "2a", 0, 0.501, 0], ["Si", "4c", 0.1737, 0.9726, 0.7063], ["O", "4c", 0.0386, 0.5042, 0.7549], ["O", "4c", 0.0775, 0.2596, 0.1345], ["O", "4c", 0.0773, 0.7383, 0.1336], ["O", "4c", 0.0908, 0.0212, 0.5383], ["O", "4c", 0.1742, 0.0292, 0.9283], ["O", "4c", 0.1965, 0.697, 0.6997], ["O", "4c", 0.2364, 0.1366, 0.6587]], "relaxed_in": "r²SCAN", "starting_structure": "a guess, made by putting other elements into another crystal's structure, and relaxing or resizing it with learned potentials"}, "values": {"filled_shells": {"Rh 4d": {"electrons_per_atom": 7.0, "centre_eV": -3.16, "lower_mark_eV": -5.2, "upper_mark_eV": -0.1}, "Si 3p": {"electrons_per_atom": 0.9, "centre_eV": -5.04, "lower_mark_eV": -5.3, "upper_mark_eV": -4.0}, "O 2p": {"electrons_per_atom": 5.2, "centre_eV": -3.08, "lower_mark_eV": -5.3, "upper_mark_eV": -1.5}}, "shares_within_0.3_eV_of_the_valence_band_top_percent": {"Rh 4d": 50, "O 2p": 43, "Sr 4d": 5, "the rest": 2}, "shares_within_0.3_eV_of_the_conduction_band_bottom_percent": {"Rh 4d": 58, "O 2p": 34, "Sr 4d": 5, "the rest": 3}, "shares_of_the_highest_filled_state_percent": {"Rh 4d": 50, "O 2p": 43, "Sr 4d": 4, "the rest": 3}, "shares_of_the_lowest_empty_state_percent": {"Rh 4d": 59, "O 2p": 33, "Sr 4d": 5, "the rest": 3}}, "ground_state": {"method": "r²SCAN", "program": "our DFT code", "energy_above_hull_meV_per_atom": 1, "magnetic_order": "antiferromagnetic"}, "notes_on_the_results": {"notes": ["The remaining notes are on the crystal's structure and ground state.", "Without a U, the gap in r²SCAN of a compound with moments on an open d shell can be several times too narrow.", "The ground state leaves out spin–orbit coupling, which is strong on Rh, and can change or remove the moments, and with them the order and any gap."]}, "run_times": {"this_property": ["Our DFT code, r²SCAN single point with density of states, 2 runs (50 atoms, 60 k-points, 280-point k-mesh for the density of states, spin-polarised): 12 to 13 min each on 16 vCPUs (AMD EPYC).", "Of these, the runs added for the analysis of the shells (methods run: r²SCAN) used 3.2 vCPU-hours.", "Of these, the runs added for the analysis of the band edges (methods run: r²SCAN) used 3.5 vCPU-hours.", "A calculation may also rest on runs that weren't added for it."]}}